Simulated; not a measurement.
{"formula": "HfWAl6", "space_group": "P4/mmm", "property": "Bader charges", "method": {"name": "r²SCAN, with Bader's analysis of the density", "program": "our DFT code", "known_error": "In our tests on over 100 crystals, our DFT code's and VASP's mean charges of an element differed by 0.01 e in the median, and by about 0.3 e at most, in perchlorates, where our DFT code's match a calculation with all the electrons."}, "notes": ["Sites are numbered by element in the order of the structure's list, and are given only where an element's atoms differ by 0.05 e or more.", "A Bader charge is not an oxidation state: in a salt it's usually smaller, and in an alloy it also counts how the atoms share the space.", "Our own script averages the atoms' charges, and gives any maximum of the density on a bond between two like atoms of a non-metal or metalloid to those atoms.", "Electrons between the atoms, as in an electride, count as an atom's unless the density has a maximum there.", "The values leave out spin–orbit coupling."], "values": {"mean_charges_e": {"Hf": 0.6, "W": -3.32, "Al": 0.45}, "charges_of_unlike_sites_e": {"Al1": 1.15, "Al2": -0.22, "Al3": 0.45}, "mean_basin_volumes_Å3": {"Hf": 16.7, "W": 32.5, "Al": 12.9}}, "structure": {"cell": {"a": 3.85, "c": 8.523}, "sites": [["Hf", "1a", 0, 0, 0], ["W", "1d", 0.5, 0.5, 0.5], ["Al", "1b", 0, 0, 0.5], ["Al", "1c", 0.5, 0.5, 0], ["Al", "4i", 0, 0.5, 0.2556]], "relaxed_in": "r²SCAN", "starting_structure": "a guess, made by putting other elements into a structure that a learned potential had relaxed, and scaling its cell"}, "ground_state": {"method": "r²SCAN", "program": "our DFT code", "energy_above_hull_meV_per_atom": 22, "magnetic_order": "none"}, "run_times": {"this_property": ["Our DFT code, r²SCAN single point with Bader charges (8 atoms, 648 k-points): 31 s on 4 vCPUs (AMD EPYC)."]}}